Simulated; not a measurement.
{"series": "Paramagnetic pairs with Be on a site of B in bulk hexagonal BN, at the charge 0", "what_changes": "its partner (a small v is a vacancy)", "about": "These values are gathered from the members' own records, and the series may have further members that aren't given here. A pair of members is compared in the methods that have both. The methods disagree on it if two put it in opposite orders, each by more than any stated margin, and it's otherwise too close to tell if one is within that margin. Signs are counted likewise. A percentage is null where the mean size is within the margin. Agreement between methods doesn't show that they're right.", "quantities": [{"quantity": "the principal hyperfine coupling of ¹¹B, for the shell and along the axis where it's largest in HSE06, in MHz", "methods_and_checks": ["These are calculated by DFT in VASP, in HSE06, a dielectric-dependent PBE0, r²SCAN and PBEsol, all at HSE06's static structure, with no spin–orbit coupling. Even in the hybrids, a small isotropic part can be off by tens of per cent or more for that reason, as each record's tests on radicals show. Each cell has one k-point. For the same spin density a coupling goes as 1/S. Against measured couplings, HSE06's median error in size was 7% for nuclei other than transition-metal guests' own, which passed our check, and 39% for those, which missed it: d³ and d⁵ ions were too small, and the d⁷ and d⁸ ions of Co, Ni and Cu too large."], "members": [{"member": "Al_B, S = 1/2", "HSE06": -29.0, "DD-PBE0": -29.3, "r²SCAN": -31.4, "PBEsol": -19.9}, {"member": "B_N, S = 1/2", "HSE06": 139.0, "DD-PBE0": 140.0, "r²SCAN": 173.0, "PBEsol": 131.0}, {"member": "Be_B, S = 1", "HSE06": -15.2, "DD-PBE0": -15.5, "r²SCAN": -15.1, "PBEsol": -9.36}, {"member": "C_N, S = 1", "note": "another state is close", "HSE06": -13.7, "DD-PBE0": -13.7, "r²SCAN": -17.3, "PBEsol": -10.5}, {"member": "N_B, S = 1/2", "HSE06": -7.28, "DD-PBE0": -7.23, "r²SCAN": -6.26, "PBEsol": -6.34}], "agreement": {"margin": 1.0, "all methods": {"on_each_member's_sign": {"agree": 5, "disagree": 0}, "on_each_pair's_order": {"agree": 9, "disagree": 1}}, "DD-PBE0 against HSE06": {"on_each_member's_sign": {"agree": 5, "disagree": 0}, "on_each_pair's_order": {"agree": 10, "disagree": 0}, "mean_difference": 0.09, "mean_absolute_difference_as_percent_of_the_mean_size": 0.8, "mean_absolute_difference_in_changes_between_members_as_percent_of_their_mean_size": 0.9}, "r²SCAN against HSE06": {"on_each_member's_sign": {"agree": 5, "disagree": 0}, "on_each_pair's_order": {"agree": 9, "disagree": 1}, "mean_difference": 5.82, "mean_absolute_difference_as_percent_of_the_mean_size": 20.1, "mean_absolute_difference_in_changes_between_members_as_percent_of_their_mean_size": 22.9}, "PBEsol against HSE06": {"on_each_member's_sign": {"agree": 5, "disagree": 0}, "on_each_pair's_order": {"agree": 9, "disagree": 1}, "mean_difference": 2.22, "mean_absolute_difference_as_percent_of_the_mean_size": 13.3, "mean_absolute_difference_in_changes_between_members_as_percent_of_their_mean_size": 11.4}}}, {"quantity": "the principal hyperfine coupling of ¹⁴N, for the shell and along the axis where it's largest in HSE06, in MHz", "methods_and_checks": ["These are calculated by DFT in VASP, in HSE06, a dielectric-dependent PBE0, r²SCAN and PBEsol, all at HSE06's static structure, with no spin–orbit coupling. Even in the hybrids, a small isotropic part can be off by tens of per cent or more for that reason, as each record's tests on radicals show. Each cell has one k-point. For the same spin density a coupling goes as 1/S. Against measured couplings, HSE06's median error in size was 7% for nuclei other than transition-metal guests' own, which passed our check, and 39% for those, which missed it: d³ and d⁵ ions were too small, and the d⁷ and d⁸ ions of Co, Ni and Cu too large."], "members": [{"member": "Al_B, S = 1/2", "HSE06": 90.5, "DD-PBE0": 91.3, "r²SCAN": 104.0, "PBEsol": 64.7}, {"member": "B_N, S = 1/2", "HSE06": 4.1, "DD-PBE0": 4.1, "r²SCAN": 5.26, "PBEsol": 3.64}, {"member": "Be_B, S = 1", "HSE06": 45.2, "DD-PBE0": 45.5, "r²SCAN": 53.7, "PBEsol": 34.0}, {"member": "C_N, S = 1", "note": "another state is close", "HSE06": 9.06, "DD-PBE0": 9.09, "r²SCAN": 10.4, "PBEsol": 8.08}, {"member": "N_B, S = 1/2", "HSE06": 99.5, "DD-PBE0": 101.0, "r²SCAN": 106.0, "PBEsol": 70.3}], "agreement": {"margin": 1.0, "all methods": {"on_each_member's_sign": {"agree": 5, "disagree": 0}, "on_each_pair's_order": {"agree": 10, "disagree": 0}}, "DD-PBE0 against HSE06": {"on_each_member's_sign": {"agree": 5, "disagree": 0}, "on_each_pair's_order": {"agree": 10, "disagree": 0}, "mean_difference": 0.526, "mean_absolute_difference_as_percent_of_the_mean_size": 1.1, "mean_absolute_difference_in_changes_between_members_as_percent_of_their_mean_size": 1.4}, "r²SCAN against HSE06": {"on_each_member's_sign": {"agree": 5, "disagree": 0}, "on_each_pair's_order": {"agree": 10, "disagree": 0}, "mean_difference": 6.2, "mean_absolute_difference_as_percent_of_the_mean_size": 12.5, "mean_absolute_difference_in_changes_between_members_as_percent_of_their_mean_size": 11.7}, "PBEsol against HSE06": {"on_each_member's_sign": {"agree": 5, "disagree": 0}, "on_each_pair's_order": {"agree": 10, "disagree": 0}, "mean_difference": -13.5, "mean_absolute_difference_as_percent_of_the_mean_size": 27.2, "mean_absolute_difference_in_changes_between_members_as_percent_of_their_mean_size": 30.2}}}]}